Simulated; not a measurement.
{"series": "Adsorption of water and the alcohols, ROH, on α-cristobalite SiO₂(101) with 4.9 Si–CH₃ per nm², beyond DFT", "what_changes": "the group R", "about": "These values are gathered from the members' own records, and the series may have further members that aren't given here. A pair of members is compared in the methods that have both. The methods disagree on it if two put it in opposite orders, each by more than any stated margin, and it's otherwise too close to tell if one is within that margin. Signs are counted likewise. A percentage is null where the mean size is within the margin. Agreement between methods doesn't show that they're right.", "quantities": [{"quantity": "adsorption energy, in eV", "methods_and_checks": ["Plane-wave PAW DFT, with one adsorbate in a periodic slab's cell. A learned potential proposed the poses, r²SCAN+rVV10 relaxed the best, and the other functionals took its lowest structure, which they relaxed again on metals and left as it was elsewhere, so another form may be lower in them. Each value is for the lowest structure found in which the adsorbate stays whole, counted from the clean slab and the free adsorbate, and is negative for binding. A member that reacted in every start, or in effect in its lowest structure, is missing. Reactions weren't searched for and no barrier was calculated, so a member with no remark on a lower product may be only metastable too. Members can also differ in their cell, as each one's coverage shows, and unlike surfaces in their slab's thickness and in how fully they're ended. The methods beyond DFT are single points on r²SCAN+rVV10's structures. The RPA takes the whole slab and PBEsol's orbitals, and rSE adds renormalised single excitations. A CCSD(T)-corrected value is RPA+rSE's on the slab, or failing that r²SCAN+rVV10's, plus CCSD(T)'s difference from it on a capped cluster."], "members": [{"member": "H2O", "note": "0.6 per nm²; hydrogen-bonded; in r²SCAN+rVV10 its class is unchecked against measurements; in CCSD(T) its class is unchecked against measurements", "CCSD(T)-corrected": -0.32, "RPA+rSE": -0.38, "RPA": -0.24, "r²SCAN+rVV10": -0.4, "rev-vdW-DF2": -0.31, "RPBE-D3": -0.34, "HSE06-D3": -0.33, "ωB97M-V": -0.37}, {"member": "EtOH", "note": "0.6 per nm²; hydrogen-bonded; in r²SCAN+rVV10 its class is unchecked against measurements; in CCSD(T) its class is unchecked against measurements", "CCSD(T)-corrected": -0.37, "RPA+rSE": -0.41, "RPA": -0.29, "r²SCAN+rVV10": -0.43, "rev-vdW-DF2": -0.38, "RPBE-D3": -0.41, "HSE06-D3": -0.4, "ωB97M-V": -0.44}], "agreement": {"margin": 0.05, "all methods": {"on_each_member's_sign": {"agree": 2, "disagree": 0}, "on_each_pair's_order": {"agree": 0, "disagree": 0, "too_close_to_tell": 1}}, "RPA+rSE against CCSD(T)-corrected": {"on_each_member's_sign": {"agree": 2, "disagree": 0}, "on_each_pair's_order": {"agree": 0, "disagree": 0, "too_close_to_tell": 1}, "mean_difference": -0.05, "mean_absolute_difference_as_percent_of_the_mean_size": 14.5, "mean_absolute_difference_in_changes_between_members_as_percent_of_their_mean_size": null}, "RPA against CCSD(T)-corrected": {"on_each_member's_sign": {"agree": 2, "disagree": 0}, "on_each_pair's_order": {"agree": 0, "disagree": 0, "too_close_to_tell": 1}, "mean_difference": 0.08, "mean_absolute_difference_as_percent_of_the_mean_size": 23.2, "mean_absolute_difference_in_changes_between_members_as_percent_of_their_mean_size": null}, "r²SCAN+rVV10 against CCSD(T)-corrected": {"on_each_member's_sign": {"agree": 2, "disagree": 0}, "on_each_pair's_order": {"agree": 0, "disagree": 0, "too_close_to_tell": 1}, "mean_difference": -0.07, "mean_absolute_difference_as_percent_of_the_mean_size": 20.3, "mean_absolute_difference_in_changes_between_members_as_percent_of_their_mean_size": null}, "rev-vdW-DF2 against CCSD(T)-corrected": {"on_each_member's_sign": {"agree": 2, "disagree": 0}, "on_each_pair's_order": {"agree": 0, "disagree": 0, "too_close_to_tell": 1}, "mean_difference": 0.0, "mean_absolute_difference_as_percent_of_the_mean_size": 2.9, "mean_absolute_difference_in_changes_between_members_as_percent_of_their_mean_size": null}, "RPBE-D3 against CCSD(T)-corrected": {"on_each_member's_sign": {"agree": 2, "disagree": 0}, "on_each_pair's_order": {"agree": 0, "disagree": 0, "too_close_to_tell": 1}, "mean_difference": -0.03, "mean_absolute_difference_as_percent_of_the_mean_size": 8.7, "mean_absolute_difference_in_changes_between_members_as_percent_of_their_mean_size": null}, "HSE06-D3 against CCSD(T)-corrected": {"on_each_member's_sign": {"agree": 2, "disagree": 0}, "on_each_pair's_order": {"agree": 0, "disagree": 0, "too_close_to_tell": 1}, "mean_difference": -0.02, "mean_absolute_difference_as_percent_of_the_mean_size": 5.8, "mean_absolute_difference_in_changes_between_members_as_percent_of_their_mean_size": null}, "ωB97M-V against CCSD(T)-corrected": {"on_each_member's_sign": {"agree": 2, "disagree": 0}, "on_each_pair's_order": {"agree": 0, "disagree": 0, "too_close_to_tell": 1}, "mean_difference": -0.06, "mean_absolute_difference_as_percent_of_the_mean_size": 17.4, "mean_absolute_difference_in_changes_between_members_as_percent_of_their_mean_size": null}}}]}